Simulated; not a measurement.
{"material": "P-6m2 TaN(10-10) on Ibam Na₃AgO₂(110)", "family": "metals on semiconductors and insulators", "design": {"substrate": "Na3AgO2", "film": "TaN P-6m2", "fit": 1}, "method": "One abrupt interface between two stoichiometric slabs in vacuum, at 0 K, with the film strained to the substrate. Indices are on the axes of each space group's standard setting. Each crystal was relaxed beforehand in r²SCAN+rVV10 in VASP. The learned potential PET-MAD ranked its faces and endings, and with D3 chose the arrangement, and but for magnetic metals and some other magnets set the film's thinning and inner displacements and each slab's far face, which DFT holds as they are. r²SCAN+rVV10 in our DFT code (PAW, 480 eV, dipole correction) relaxed up to 6 Å on each side of the interface, and the same atoms of each slab alone, for up to three pairs of endings. The values are those of the pair with the highest work of separation less the cost of its two cuts, which is the potential's less what the bare slabs gain in DFT. Band edges are those of the unstrained bulk crystals in HSE06, plus any spin–orbit shift from r²SCAN in VASP, lined up by the atoms' potentials in each slab's middle, and followed to the interface along any field there.", "check_against_measurements": {"summary": "The barriers were compared with published measurements on 249 pairs, whatever face was measured and with a pair's two barriers related by its measured gap, and were 0.45 eV off for electrons and 0.53 for holes (root mean square), with the largest misses on wide gaps. Their differences between two substrates under one metal beat predicting none, though for electrons only narrowly without the gaps of over 5 eV, but those between two metals on one substrate didn't: they were 0.44 eV off against 0.38, though 70% of those measured at 0.2 eV or more had the right sign. The works were compared with those of 62 pairs, mostly from liquid drops on ceramics or glass and then raised by 28% (the median by which the solid metals' calculated surface energies exceed their liquids' measured surface tensions), and were 0.76 J/m² too high on average, most of all on nitrides, SiC and diamond, and their differences were worse than predicting none (1.04 against 0.54 J/m²). The dipole is unchecked. Where two metals' barriers were calculated to differ by 0.65 eV or more, the measured difference was typically a third of that, so a ranking of metals is the calculation's, and may not hold in real contacts. The 25 electron barriers that were calculated at 0.6 eV or less, with 1.5 eV or more for holes, were 0.5 eV too low on average. About a fifth of the library was added after this comparison: most of its magnets, ordered alloys and semimetals, every crystal of over 24 atoms, and those with Pr, Nd or a noble gas. Eleven electron barriers with those metals, seven of them Cr's, were then 0.77 eV off, or 0.43 without Cr on BN, which was 2.2 eV too low. Three more were stopped unfinished.", "properties": {"electron barrier": {"bar": "missed, with an error in a change of substrate of 0.63 eV, against a bar of 0.40 and 1.31 for predicting no change", "least_change_taken_as_resolved": "0.65 eV"}, "hole barrier": {"bar": "missed, with an error in a change of substrate of 0.80 eV, against a bar of 0.40 and 1.71 for predicting no change", "least_change_taken_as_resolved": "0.8 eV"}}, "failed": {"a barrier's change between two metals on one substrate": "an error of 0.44 eV, against a bar of 0.40 and 0.38 for predicting no change", "work of separation": "an error in a change of 1.04 J/m², against a bar of 0.45 and 0.54 for predicting no change"}}, "known_limit": "Against measurements of liquid metals on crystals with a gap, this method's works of separation did worse than predicting no change. They are those of ideal, clean faces, and can be many times the measured ones, above all on diamond, SiC and nitrides. Our DFT code often warns that a k-mesh, which is shifted off Γ, lacks the crystal's symmetry. For 107 bulk crystals with that warning, the HSE06 gaps were within 0.1 eV of VASP's. Its effect on the slabs is untested.", "warnings": ["Nothing tests how far the two crystals would react in time, or whether this interface could be grown. Other faces, endings or oxygen contents can give very different values."], "caution": "Some of these results are doubtful; see the notes after them.", "substrate": {"formula": "Na3AgO2", "space_group": "Ibam", "lattice_lengths_A": [5.398, 10.775, 5.832], "face": "(110)", "cells_in_the_ending": 1, "outer_planes_before_relaxing": "Na, O at 0.4 Å, Na₂ at 1.3 Å, O at 1.7 Å (the cut goes through a plane of Na₂, and leaves it partly filled, with Na)", "on_the_relaxed_bare_face": "each element's outermost atom lies at a depth of 0.0 Å for Na, 0.5 Å for O and 2.3 Å for Ag", "hse06_gap_eV": 2.29, "r2scan_rvv10_gap_without_spin_orbit_coupling_eV": 1.51, "spin_orbit_coupling_included": true, "bare_ionisation_energy_eV": 3.13, "bare_electron_affinity_eV": 0.83}, "film": {"formula": "TaN", "space_group": "P-6m2", "lattice_lengths_A": [2.931, 2.931, 2.881], "face": "(10-10)", "cells_in_the_ending": 1, "outer_planes_before_relaxing": "N, Ta at 0.8 Å, N at 2.5 Å", "on_the_relaxed_bare_face": "each element's outermost atom lies at a depth of 0.0 Å for N and 0.6 Å for Ta", "note": "The lattice lengths are the unstrained crystal's, and the bare levels the strained film's.", "bare_work_function_eV": 5.35}, "fit": "4 cells of TaN(10-10) on 1 of Na₃AgO₂(110), with [0001] along [001], in 35.1 Å² and 100 atoms; the film is strained by +2.8% and +1.2% in the plane and −0.8% along its normal", "values": {"electron_barrier_eV": 0.21, "hole_barrier_eV": 2.08, "work_of_separation_J_per_m2": 1.37, "shortest_distance_across_A": 1.88, "interface_dipole_eV": 4.3}, "standard_errors": {"electron_barrier_eV": 0.2, "hole_barrier_eV": 0.2, "interface_dipole_eV": 0.2}, "definitions": {"electron_barrier_eV": "The substrate's conduction edge less the Fermi level.", "hole_barrier_eV": "The Fermi level less the substrate's valence edge.", "work_of_separation_J_per_m2": "The energy to part the interface into two relaxed slabs, with the film still strained.", "shortest_distance_across_A": "The shortest distance between an atom of the substrate and one of the film.", "interface_dipole_eV": "How far joining raises the film's levels against the substrate's, from where a common vacuum level puts them.", "standard_errors": "Rough allowances for tied endings, a field in a slab, charge in r²SCAN's bands or a semimetal's gap on the k-mesh. They aren't statistical, and leave out the method's own error."}, "search": ["the learned potential PET-MAD, with D3's dispersion, relaxed 32 placings, and has a work of separation of 1.74 J/m² for this one", "Na₃AgO₂ ends, before relaxing and in one cell of its face, in Na, O at 0.4 Å, Na₂ at 1.3 Å, O at 1.7 Å (the cut goes through a plane of Na₂, and leaves it partly filled, with Na)", "TaN ends, before relaxing and in one cell of its face, in N, Ta at 0.8 Å, N at 2.5 Å"], "other_endings": [], "bonding": "shortest distance across 1.88 Å (Ta–O, the film's atom first); contacts within 1.17 times their covalent radii and 0.7 Å of both atoms' shortest: Ta–O 2.8 per nm² at 1.88 Å, N–Na 11.4 per nm² at 2.33–2.69 Å, Ta–Na 2.8 per nm² at 2.99 Å", "structure": {"cell_A": [[5.832, 0.0, 0.0], [-2.916, 6.026, 0.0], [0.0, 0.0, 50.4]], "symbols": "Na O Na Na O Ag Ag O Na Na O Na Na O Na Na O Ag Ag O Na Na O Na Na O Na Na O Ag Ag O Na Na O Na Na O Na Na O Ag Ag O Na Na O Na Na O Na Na O Ag Ag O Na Na O Na Ta N Ta N Ta N Ta N Ta N Ta N Ta N Ta N Ta N Ta N Ta N Ta N Ta N Ta N Ta N Ta N Ta N Ta N Ta N Ta N", "substrate_atoms": 60, "positions_from_the_learned_potential_A": [[4.11, 0.37, 6.93], [-0.3, 1.93, 7.43], [1.27, 3.35, 8.09], [-1.46, 3.7, 8.05], [0.1, 5.24, 8.61], [2.86, 1.2, 9.26], [-0.08, 1.17, 9.31], [2.88, 3.21, 9.85], [1.47, 4.89, 10.44], [-1.44, 4.91, 10.43], [0.01, 0.52, 11.29], [4.36, 2.39, 11.67], [1.44, 2.38, 11.68], [-0.01, 4.23, 12.12], [1.46, 5.9, 12.94], [-1.46, 5.9, 12.94], [2.92, 1.62, 13.42], [2.92, 3.59, 14.1], [0.0, 3.59, 14.1], [2.92, 5.56, 14.77], [4.37, 1.28, 15.25], [1.46, 1.28, 15.25], [-0.0, 2.95, 16.08], [-1.46, 4.8, 16.51], [1.46, 4.8, 16.51], [2.92, 0.62, 16.94], [4.37, 2.29, 17.76], [1.46, 2.29, 17.76], [2.92, 4.03, 18.25], [2.92, 6.01, 18.92], [0.0, 6.01, 18.92], [0.0, 1.96, 19.6], [-1.46, 3.7, 20.08], [1.46, 3.7, 20.08], [-0.0, 5.37, 20.91], [1.46, 1.19, 21.33], [4.37, 1.19, 21.33], [2.92, 3.04, 21.76], [-1.46, 4.71, 22.59], [1.46, 4.71, 22.59], [-0.0, 0.43, 23.07], [0.0, 2.4, 23.75], [2.92, 2.4, 23.75], [-0.0, 4.37, 24.42], [1.46, 0.09, 24.91], [4.37, 0.09, 24.91], [2.92, 1.76, 25.73], [1.48, 3.59, 26.14], [-1.48, 3.59, 26.14], [2.92, 5.45, 26.62], [1.44, 1.13, 27.39], [4.38, 1.13, 27.4], [-0.0, 2.76, 28.08], [0.0, 4.77, 28.44], [2.91, 4.83, 28.61], [2.9, 0.76, 29.05], [1.45, 2.29, 29.96], [4.36, 2.26, 29.99], [2.9, 4.0, 30.57], [-0.08, 5.61, 30.86], [2.87, 4.07, 43.47], [1.41, 5.58, 42.69], [2.88, 5.57, 41.0], [4.33, 1.05, 40.16], [2.87, 4.07, 38.49], [1.41, 5.57, 37.65], [2.88, 5.54, 35.94], [4.34, 1.05, 35.12], [-0.04, 1.06, 33.4], [1.4, 5.58, 32.7], [2.87, 1.06, 43.47], [1.41, 2.56, 42.69], [2.88, 2.56, 41.0], [1.41, 4.06, 40.16], [2.87, 1.05, 38.49], [1.41, 2.56, 37.65], [2.88, 2.59, 35.94], [1.36, 4.06, 35.2], [2.87, 4.07, 32.42], [1.4, 2.54, 32.67], [-0.04, 4.07, 43.47], [-1.5, 5.58, 42.69], [-0.04, 5.57, 41.0], [1.41, 1.05, 40.16], [-0.04, 4.07, 38.49], [-1.5, 5.57, 37.65], [-0.04, 5.56, 35.97], [1.41, 1.05, 35.12], [2.88, 1.06, 33.44], [-1.49, 5.58, 32.72], [-0.04, 1.06, 43.47], [4.33, 2.56, 42.69], [-0.04, 2.56, 41.0], [-1.5, 4.06, 40.16], [-0.04, 1.05, 38.49], [4.33, 2.56, 37.65], [-0.04, 2.57, 35.96], [-1.44, 4.06, 35.2], [-0.04, 4.05, 33.49], [4.35, 2.54, 32.68]], "relaxed_positions_A": [[4.11, 0.37, 6.93], [-0.3, 1.93, 7.43], [1.27, 3.35, 8.09], [-1.46, 3.7, 8.05], [0.1, 5.24, 8.61], [2.86, 1.2, 9.26], [-0.08, 1.17, 9.31], [2.88, 3.21, 9.85], [1.47, 4.89, 10.44], [-1.44, 4.91, 10.43], [0.01, 0.52, 11.29], [4.36, 2.39, 11.67], [1.44, 2.38, 11.68], [-0.01, 4.23, 12.12], [1.46, 5.9, 12.94], [-1.46, 5.9, 12.94], [2.92, 1.62, 13.42], [2.92, 3.59, 14.1], [0.0, 3.59, 14.1], [2.92, 5.56, 14.77], [4.37, 1.28, 15.25], [1.46, 1.28, 15.25], [0.0, 2.95, 16.08], [-1.46, 4.8, 16.51], [1.46, 4.8, 16.51], [2.92, 0.62, 16.94], [4.37, 2.29, 17.76], [1.46, 2.29, 17.76], [2.92, 4.03, 18.25], [2.92, 6.01, 18.92], [0.0, 6.01, 18.92], [0.0, 1.96, 19.6], [-1.46, 3.7, 20.08], [1.46, 3.7, 20.08], [0.0, 5.37, 20.91], [1.46, 1.19, 21.33], [4.37, 1.19, 21.33], [2.92, 3.04, 21.76], [-1.46, 4.71, 22.59], [1.46, 4.71, 22.59], [0.0, 0.43, 23.07], [0.0, 2.4, 23.75], [2.92, 2.4, 23.75], [0.0, 4.37, 24.42], [1.46, 0.09, 24.91], [4.37, 0.09, 24.91], [2.91, 1.77, 25.73], [1.47, 3.6, 26.16], [-1.48, 3.6, 26.16], [2.91, 5.45, 26.62], [1.44, 1.13, 27.41], [4.38, 1.13, 27.42], [-0.01, 2.76, 28.07], [-0.0, 4.78, 28.44], [2.91, 4.82, 28.62], [2.9, 0.75, 29.07], [1.46, 2.31, 30.0], [4.34, 2.29, 30.03], [2.9, 4.02, 30.59], [-0.07, 5.57, 30.87], [2.88, 4.07, 43.45], [1.42, 5.57, 42.67], [2.88, 5.57, 40.99], [4.33, 1.05, 40.14], [2.88, 4.06, 38.47], [1.42, 5.57, 37.63], [2.88, 5.54, 35.94], [4.34, 1.05, 35.1], [-0.04, 1.06, 33.4], [1.4, 5.59, 32.72], [2.88, 1.05, 43.45], [1.42, 2.56, 42.67], [2.88, 2.56, 40.99], [1.42, 4.06, 40.14], [2.88, 1.05, 38.47], [1.42, 2.56, 37.63], [2.88, 2.59, 35.94], [1.33, 4.06, 35.2], [2.88, 4.09, 32.47], [1.4, 2.54, 32.68], [-0.04, 4.07, 43.45], [-1.5, 5.57, 42.67], [-0.03, 5.57, 40.99], [1.42, 1.05, 40.14], [-0.04, 4.06, 38.47], [-1.5, 5.57, 37.63], [-0.04, 5.56, 35.97], [1.42, 1.05, 35.1], [2.88, 1.07, 33.43], [-1.48, 5.59, 32.73], [-0.04, 1.05, 43.45], [4.34, 2.56, 42.67], [-0.03, 2.56, 40.99], [-1.5, 4.06, 40.14], [-0.04, 1.05, 38.47], [4.34, 2.56, 37.63], [-0.04, 2.56, 35.97], [-1.41, 4.06, 35.2], [-0.04, 4.05, 33.51], [4.36, 2.54, 32.68]], "largest_force_eV_per_A": 0.031}, "notes_on_the_results": {"warnings": ["Na₃AgO₂'s bare levels, and so the dipole, are those of its partly filled plane, and may be far from a real surface's. So may the line-up, where the crystals hardly bond.", "The Fermi level has reached r²SCAN's own conduction band, whose carriers hold it back, so the barriers are less sure. The edges are read just behind the relaxed atoms.", "The joined cell has rearranged, moving an atom of Na in Na₃AgO₂ by 1.5 Å, and another search could end elsewhere.", "The crystals have begun to react or mix, and the values include that. These atoms have lost at least half of their shortest bonds to their own crystal, and are bonded to the other: 1 Na of Na₃AgO₂ (from O to N)."]}, "run_times": ["structure search with the learned potential PET-MAD and D3 (100 atoms): 148 s on 16 vCPUs (AMD EPYC).", "r²SCAN+rVV10 potentials and edges of a bulk crystal in our DFT code (12 atoms): 8 s on 16 vCPUs (AMD EPYC).", "HSE06 band edges of a bulk crystal in our DFT code (12 atoms): 28 s on 16 vCPUs (Intel Xeon).", "r²SCAN+rVV10 relaxation of a slab in our DFT code, 3 runs (40 to 100 atoms): 39 to 493 s each on 16 vCPUs (AMD EPYC).", "r²SCAN+rVV10 single point of a slab in our DFT code, 3 runs (40 to 100 atoms): 41 to 217 s each on 16 vCPUs (AMD EPYC)."]}